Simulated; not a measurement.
{"formula": "Y6Se3S2", "space_group": "C2/m", "property": "Bader charges", "method": {"name": "r²SCAN, with Bader's analysis of the density", "program": "our DFT code", "known_error": "In our tests on over 100 crystals, our DFT code's and VASP's mean charges of an element differed by 0.01 e in the median, and by about 0.3 e at most, in perchlorates, where our DFT code's match a calculation with all the electrons."}, "notes": ["A Bader charge is not an oxidation state: in a salt it's usually smaller, and in an alloy it also counts how the atoms share the space.", "Our own script averages the atoms' charges, and gives any maximum of the density on a bond between two like atoms of a non-metal or metalloid to those atoms.", "Electrons between the atoms, as in an electride, count as an atom's unless the density has a maximum there."], "structure": {"cell": {"a": 6.842, "b": 11.834, "c": 6.943, "beta": 109.18}, "sites": [["Y", "4i", 0.2391, 0, 0.7315], ["Y", "8j", 0.2446, 0.3312, 0.7294], ["Se", "2a", 0, 0, 0], ["Se", "4g", 0, 0.3327, 0], ["S", "4h", 0, 0.1661, 0.5]], "relaxed_in": "r²SCAN", "starting_structure": "a guess, made by putting other elements into another crystal's structure, and relaxing or resizing it with learned potentials"}, "values": {"mean_charges_e": {"Y": 1.45, "Se": -1.63, "S": -1.91}, "mean_basin_volumes_Å3": {"Y": 19.4, "Se": 31.3, "S": 27.6}}, "ground_state": {"method": "r²SCAN", "program": "our DFT code", "energy_above_hull_meV_per_atom": 7, "magnetic_order": "none"}, "run_times": {"this_property": ["Our DFT code, r²SCAN single point with Bader charges (11 atoms, 360 k-points): 16 s on 16 vCPUs (AMD EPYC)."]}}